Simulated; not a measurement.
{"title": "I dissolved in PtAl₂, between its sites and at its vacancies", "series": ["I in intermetallic compounds, at vacancies", "I in intermetallic compounds, between the sites", "Light impurities in PtAl₂, at Al vacancies", "Light impurities in PtAl₂, at Pt vacancies", "Light impurities in PtAl₂, between the sites"], "method": "Plane-wave PAW DFT in VASP 6.6.1, in a neutral periodic cell of the ideal crystal, of fixed size, with no spin–orbit coupling. The supercells have no spin, though PBEsol tested the guest's main structures for a moment. The learned potentials PET-OMat-S 1.0 and PET-MAD-S 1.6 proposed structures and shaped the optimiser's steps, and give none of the values. r²SCAN relaxed them with quicker settings: a coarse 2×2×2 k-mesh, a smearing of 0.2 eV, a cutoff of 400 eV, and softer PAW datasets, some with fewer semicore shells. Those also gave the guest's force constants, by central differences with the host held still. Its final energies are single points at 500 eV, with the recommended or harder datasets, on a 5×5×5 mesh in the coarse mesh's density (Harris's energy), extrapolated from a smearing of 0.1 eV to none. For those each structure was given any symmetry that it had within 0.1 Å, and stretched to those datasets' lattice, which was relaxed at 800 eV. r²SCAN+rVV10, PBEsol and RPBE gave single points at those structures on the coarse mesh, stretched to each one's own lattice (for r²SCAN+rVV10 only to first order, by the pressure), and take r²SCAN's correction for the mesh and its force constants. Each relaxed its own gases and elements.", "search": "Each potential relaxed the guest from starts all over the crystal and within 2.8 Å of each vacancy, and shook the lowest forms. Forms with a neighbour of another element in the vacancy, and the guest at that neighbour's site, were also sought. r²SCAN screened the unlike low ones by single points, and relaxed the likeliest. A lower form can be missed, and the guest meets no other defect or guest. Twenty random cases were searched again, harder and from another seed but with the same potentials. They gave no lower interstitial, and one trap that was 0.04 eV lower. ", "definitions": "A solution energy is that of putting one guest atom in the crystal, in the lowest form found, and is positive where that costs energy. It's static unless it has the zero-point energies, of the guest and the gas alone. At a vacancy the guest may take the empty site or lie beside it, and the removed atom joins its own pure element (face-centred cubic Al; face-centred cubic Pt), so those energies are lower in a crystal that is poor in that element, and the sites are not for one equilibrium. A binding energy is that gained when an interstitial guest meets a vacancy that is already there. A solubility is the guests per host atom in equilibrium with 1 bar of each named gas, for an ideal gas and guests that don't meet. Above about −2 it only says how far the guest's activity must fall for the solution to be dilute, and any compound that the guest forms with the host would cap it. Values at a temperature count the guest's own harmonic vibrations and its equivalent places, but not the host's vibrations, expansion, melting or changes of phase, which can be worth a decade or two. A relaxation volume is the defect's swelling of the crystal at a fixed shape: the rise in the cell's pressure times its volume, over the bulk modulus for an even scaling of the perfect crystal. A free crystal's can differ much where the crystal is anisotropic or its atoms shift under pressure, and a small one even in sign. The strain energy is roughly what the even swelling would release, and hasn't been taken off.", "known_errors": "We found no sound measurement for this sort of guest and host, so these values are unchecked. In tests, a still finer mesh moved solution and binding energies by up to 0.07 eV (6%) in eight cases, harder datasets at 600 eV by up to 0.04 eV (1%) in six, and a self-consistent density moved five solution energies by up to 0.03 eV (1%). Seventeen metals' vacancies were within 3% of a second program's. The fine mesh's own correction can be 0.6 eV (20 to 60%), so the other methods, which borrow it, aren't wholly independent. The cell's size wasn't tested. Relaxation volumes come from the coarse mesh, and were up to 12% off for five interstitials, and probably about 20% for copper's vacancy, though one doubtful test gave 50%.", "doubts": ["Some of these results are doubtful; see the notes after them."], "host": {"name": "PtAl₂", "structure": "fluorite", "space_group": "Fm-3m (225)", "r²SCAN lattice constants, Å": [5.902, 5.902, 5.902], "r²SCAN bulk modulus, under a uniform stretch with no relaxation, GPa": 143, "supercell": "96 sites, about 12 Å or more from their images", "formation energy, eV per atom": {"r²SCAN": -0.98, "r²SCAN+rVV10": -0.95, "PBEsol": -0.87, "RPBE": -0.89}, "r²SCAN mean Bader charges, e": {"Pt": -3.83, "Al": 1.91}}, "forms": {"as an interstitial": {"solution energy, eV": {"from I₂ gas": {"static": {"r²SCAN": 2.28, "r²SCAN+rVV10": 2.04, "PBEsol": 1.76, "RPBE": 2.48}, "with zero-point energies": {"r²SCAN": 2.3, "r²SCAN+rVV10": 2.05, "PBEsol": 1.78, "RPBE": 2.5}}, "from HI, leaving H₂": {"static": {"r²SCAN": 2.36, "r²SCAN+rVV10": 2.11, "PBEsol": 1.85, "RPBE": 2.52}, "with zero-point energies": {"r²SCAN": 2.37, "r²SCAN+rVV10": 2.12, "PBEsol": 1.86, "RPBE": 2.54}}}, "agreement": "r²SCAN, r²SCAN+rVV10, PBEsol and RPBE put the static solution energy from I₂ gas from 1.76 to 2.48 eV, a spread of 32% of r²SCAN's value.", "log₁₀ of the solubility in this form": {"under I₂": {"100 °C": {"r²SCAN": -35.4, "r²SCAN+rVV10": -32.1, "PBEsol": -28.3, "RPBE": -38.1}, "400 °C": {"r²SCAN": -21.4, "r²SCAN+rVV10": -19.6, "PBEsol": -17.5, "RPBE": -22.9}, "800 °C": {"r²SCAN": -14.9, "r²SCAN+rVV10": -13.8, "PBEsol": -12.5, "RPBE": -15.9}}, "under HI and H₂": {"100 °C": {"r²SCAN": -37.1, "r²SCAN+rVV10": -33.6, "PBEsol": -30.1, "RPBE": -39.3}, "400 °C": {"r²SCAN": -22.6, "r²SCAN+rVV10": -20.7, "PBEsol": -18.7, "RPBE": -23.8}, "800 °C": {"r²SCAN": -15.8, "r²SCAN+rVV10": -14.6, "PBEsol": -13.4, "RPBE": -16.6}}}, "r²SCAN's lowest form": {"form": "The guest is on a site of Pt, 0.39 Å from its centre. An atom of Pt (3.4 Å from the guest) lies off the sites, or shares one.", "guest's nearest atoms' distances, Å": {"Al": [2.84, 2.84, 2.84, 2.84, 3.09, 3.09, 3.09, 3.09], "Pt": [3.38]}, "guest's Bader charge, e": -1.11, "guest's Bader volume, Å³": 34.2, "quanta of the guest's vibrations, meV": [12, 12, 14], "relaxation volume, Å³": 27.9, "strain energy of the fixed cell, eV": 0.21, "atoms around the guest (x y z from it, Å)": "Al -1.75 -1.75 1.39; Al -1.75 1.75 1.39; Al 1.75 -1.75 1.39; Al 1.75 1.75 1.39; Al -1.66 -1.66 -2.01; Al -1.66 1.66 -2.01; Al 1.66 -1.66 -2.01; Al 1.66 1.66 -2.01; Pt 0.00 0.00 -3.38"}}, "at the Al vacancy": {"lone vacancy's formation energy, eV": {"r²SCAN": 2.42, "r²SCAN+rVV10": 2.49, "PBEsol": 2.45, "RPBE": 2.06}, "solution energy, with the making of the vacancy, eV": {"from I₂ gas": {"static": {"r²SCAN": 3.11, "r²SCAN+rVV10": 2.89, "PBEsol": 2.53, "RPBE": 3.1}, "with zero-point energies": {"r²SCAN": 3.13, "r²SCAN+rVV10": 2.91, "PBEsol": 2.55, "RPBE": 3.12}}, "from HI, leaving H₂": {"static": {"r²SCAN": 3.19, "r²SCAN+rVV10": 2.96, "PBEsol": 2.62, "RPBE": 3.14}, "with zero-point energies": {"r²SCAN": 3.21, "r²SCAN+rVV10": 2.98, "PBEsol": 2.63, "RPBE": 3.16}}}, "binding energy, eV": {"static": {"r²SCAN": 1.59, "r²SCAN+rVV10": 1.64, "PBEsol": 1.69, "RPBE": 1.43}, "with zero-point energies": {"r²SCAN": 1.58, "r²SCAN+rVV10": 1.63, "PBEsol": 1.68, "RPBE": 1.43}}, "agreement": "r²SCAN, r²SCAN+rVV10, PBEsol and RPBE put the static binding energy from 1.43 to 1.69 eV, a spread of 16% of r²SCAN's value.", "log₁₀ of the vacancies per host atom that would trap half of the guests": {"100 °C": {"r²SCAN": -20.8, "r²SCAN+rVV10": -21.5, "PBEsol": -22.1, "RPBE": -18.7}, "400 °C": {"r²SCAN": -11.2, "r²SCAN+rVV10": -11.6, "PBEsol": -12.0, "RPBE": -10.1}, "800 °C": {"r²SCAN": -6.8, "r²SCAN+rVV10": -7.0, "PBEsol": -7.3, "RPBE": -6.1}}, "in r²SCAN": {"form": "The guest is on a site of Al, 0.0 Å from its centre.", "guest's nearest atoms' distances, Å": {"Pt": [2.7, 2.7, 2.7, 2.7], "Al": [3.09, 3.09, 3.09, 3.09, 3.09, 3.09]}, "guest's Bader charge, e": -0.09, "guest's Bader volume, Å³": 24.8, "quanta of the guest's vibrations, meV": [17, 17, 17], "relaxation volume, Å³": 14.7, "strain energy of the fixed cell, eV": 0.06, "atoms around the guest (x y z from it, Å)": "Pt 1.56 1.56 1.56; Pt -1.56 -1.56 1.56; Pt 1.56 -1.56 -1.56; Pt -1.56 1.56 -1.56; Al 0.00 -3.09 0.00; Al 0.00 3.09 0.00; Al -3.09 0.00 0.00; Al 3.09 0.00 0.00; Al 0.00 0.00 -3.09; Al 0.00 0.00 3.09"}}, "at the Pt vacancy": {"lone vacancy's formation energy, eV": {"r²SCAN": 3.88, "r²SCAN+rVV10": 3.85, "PBEsol": 3.54, "RPBE": 3.51}, "solution energy, with the making of the vacancy, eV": {"from I₂ gas": {"static": {"r²SCAN": 3.42, "r²SCAN+rVV10": 3.21, "PBEsol": 2.98, "RPBE": 3.5}, "with zero-point energies": {"r²SCAN": 3.43, "r²SCAN+rVV10": 3.23, "PBEsol": 2.99, "RPBE": 3.51}}, "from HI, leaving H₂": {"static": {"r²SCAN": 3.5, "r²SCAN+rVV10": 3.28, "PBEsol": 3.07, "RPBE": 3.53}, "with zero-point energies": {"r²SCAN": 3.51, "r²SCAN+rVV10": 3.29, "PBEsol": 3.07, "RPBE": 3.55}}}, "binding energy, eV": {"static": {"r²SCAN": 2.74, "r²SCAN+rVV10": 2.68, "PBEsol": 2.32, "RPBE": 2.5}, "with zero-point energies": {"r²SCAN": 2.74, "r²SCAN+rVV10": 2.68, "PBEsol": 2.32, "RPBE": 2.5}}, "agreement": "r²SCAN, r²SCAN+rVV10, PBEsol and RPBE put the static binding energy from 2.32 to 2.74 eV, a spread of 15% of r²SCAN's value.", "log₁₀ of the vacancies per host atom that would trap half of the guests": {"100 °C": {"r²SCAN": -36.7, "r²SCAN+rVV10": -35.9, "PBEsol": -31.1, "RPBE": -33.4}, "400 °C": {"r²SCAN": -20.2, "r²SCAN+rVV10": -19.7, "PBEsol": -17.1, "RPBE": -18.4}, "800 °C": {"r²SCAN": -12.6, "r²SCAN+rVV10": -12.3, "PBEsol": -10.6, "RPBE": -11.4}}, "in r²SCAN": {"form": "The guest is on a site of Pt, 0.0 Å from its centre.", "guest's nearest atoms' distances, Å": {"Al": [2.96, 2.96, 2.96, 2.96, 2.96, 2.96, 2.96, 2.96]}, "guest's Bader charge, e": -1.17, "guest's Bader volume, Å³": 35.9, "quanta of the guest's vibrations, meV": [13, 13, 13], "relaxation volume, Å³": 23.6, "strain energy of the fixed cell, eV": 0.15, "atoms around the guest (x y z from it, Å)": "Al -1.71 -1.71 -1.71; Al -1.71 1.71 -1.71; Al 1.71 -1.71 -1.71; Al 1.71 1.71 -1.71; Al -1.71 -1.71 1.71; Al -1.71 1.71 1.71; Al 1.71 -1.71 1.71; Al 1.71 1.71 1.71"}}}, "notes_on_the_results": {"doubts": ["In the lowest interstitial at least one of the host's atoms has left its own site, which may take a high barrier. The values assume that such an atom stays near, though it may go off altogether and leave the guest with a vacancy. By the quicker settings, the guest in the undisturbed crystal lies about 3.6 eV higher, and would have a higher solution energy, a stronger binding to vacancies and perhaps a lower barrier, by up to that much."]}, "run_times": ["a perfect crystal, relaxed in r²SCAN in VASP, 4 runs (1 to 3 atoms): 50 to 246 s each on 32 vCPUs (AMD EPYC).", "a perfect crystal, relaxed in PBEsol in VASP, 3 runs (1 to 3 atoms): 27 to 56 s each on 32 vCPUs (AMD EPYC).", "a perfect crystal, relaxed in RPBE in VASP, 3 runs (1 to 3 atoms): 27 to 145 s each on 32 vCPUs (AMD EPYC).", "a perfect crystal, relaxed in r²SCAN+rVV10 in VASP, 3 runs (1 to 3 atoms): 52 to 120 s each on 32 vCPUs (AMD EPYC).", "a reference gas, relaxed in r²SCAN in VASP, with its vibrations, 3 runs (2 atoms): 191 to 381 s each on 16 vCPUs (AMD EPYC, Intel Xeon).", "a reference gas, relaxed in PBEsol in VASP, with its vibrations, 3 runs (2 atoms): 65 to 195 s each on 16 vCPUs (AMD EPYC).", "a reference gas, relaxed in RPBE in VASP, with its vibrations, 3 runs (2 atoms): 65 to 102 s each on 16 vCPUs (AMD EPYC).", "a reference gas, relaxed in r²SCAN+rVV10 in VASP, with its vibrations, 3 runs (2 atoms): 435 to 550 s each on 16 vCPUs (AMD EPYC, Intel Xeon).", "single points in r²SCAN and r²SCAN+rVV10 in VASP, with Bader charges by critic2, and r²SCAN's levels on the fine mesh, 7 runs (95 to 97 atoms): 759 to 2,592 s each on 32 vCPUs (AMD EPYC, Intel Xeon).", "a PBEsol single point in VASP, on the coarse mesh, 7 runs (95 to 97 atoms): 225 to 326 s each on 16 vCPUs (AMD EPYC, Intel Xeon).", "a RPBE single point in VASP, on the coarse mesh, 7 runs (95 to 97 atoms): 299 to 538 s each on 16 vCPUs (AMD EPYC, Intel Xeon).", "a search for forms and paths with the learned potential PET-OMat-S 1.0, which only proposes structures (97 atoms): 2,568 s on 8 vCPUs (AMD EPYC).", "a search for forms and paths with the learned potential PET-MAD-S 1.6, which only proposes structures (97 atoms): 788 s on 8 vCPUs (Intel Xeon).", "the choice of the next runs, with any further paths from the learned potential PET-OMat-S 1.0, 10 runs: 6 to 20 s each on 4 vCPUs (AMD EPYC).", "a r²SCAN single point in VASP, to screen a proposed structure, 80 runs (97 atoms): 174 to 1,117 s each on 16 vCPUs (AMD EPYC, Intel Xeon).", "a r²SCAN relaxation in VASP, with the guest's force constants, 6 runs (96 to 97 atoms): 849 to 1,669 s each on 32 vCPUs (AMD EPYC, Intel Xeon).", "a r²SCAN search for a saddle in VASP, with the guest's force constants and a descent to its ends, 3 runs (97 atoms): 1,486 to 4,816 s each on 32 vCPUs (AMD EPYC, Intel Xeon).", "PBEsol single points in VASP, with and without spin, 4 runs (96 to 97 atoms): 672 to 975 s each on 16 vCPUs (AMD EPYC).", "a search for single sites' forms with the learned potential PET-MAD-S 1.6, which only proposes structures, 2 runs (95 atoms): 492 to 500 s each on 4 vCPUs (AMD EPYC).", "a search for single sites' forms with the learned potential PET-OMat-S 1.0, which only proposes structures, 2 runs (95 atoms): 286 to 369 s each on 4 vCPUs (AMD EPYC).", "a r²SCAN relaxation in VASP, 2 runs (95 atoms): 400 to 449 s each on 32 vCPUs (AMD EPYC).", "a search for the guest's forms at a vacancy with the learned potential PET-OMat-S 1.0, which only proposes structures, 4 runs (96 atoms): 100 to 110 s each on 8 vCPUs (Intel Xeon).", "a search for the guest's forms at a vacancy with the learned potential PET-MAD-S 1.6, which only proposes structures, 2 runs (96 atoms): 125 to 180 s each on 8 vCPUs (Intel Xeon)."]}